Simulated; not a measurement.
{"formula": "FrTa(AsO4)2", "space_group": "C2/m", "property": "phonon spectrum", "method": {"name": "harmonic phonons by finite displacements in r²SCAN", "program": "Our DFT code for the forces and phonopy 4.13 for the interpolation, with our own scripts for the force constants and sums", "known_error": "In our tests of r²SCAN, 11 of 136 crystals with a measured structure had an imaginary mode, and in 7 crystals whose lowest mode was at 20i to 73i cm⁻¹, VASP's lay within 9 cm⁻¹ of it."}, "notes": ["The force constants are from frozen waves at 6 distinct wavevectors, on a superlattice that is at least 10 Å across.", "The LO–TO splitting is from Born charges and ε∞ found by perturbation theory in our DFT code with r²SCAN.", "The zone's boundary is listed only where a wave doubles the cell.", "A negative frequency is an imaginary one.", "Wavevectors q are in the reciprocal axes of the conventional cell.", "The vibrations are calculated without spin–orbit coupling, which can shift them with such heavy atoms.", "The remaining notes are on the crystal's structure and ground state.", "Nearly all the compounds of Fr from which the hull is built are copies of like elements' compounds, so a missing competing phase is likelier than usual.", "In a wide-gap oxide of Ti, V, Nb, Ta, Mo or W, the gap in r²SCAN is typically 0 to 15% below the measured edge of absorption, by our tests."], "caution": "Some of these results are doubtful; see the notes after them.", "values": {"has_imaginary_modes": true, "most_imaginary_frequency_cm-1": -29, "most_imaginary_at": "q = (1, 0, 1/2)", "highest_frequency_cm-1": 1020, "optical_frequencies_at_gamma_cm-1": [39, 41, 42, 57, 119, 121, 136, 140, 177, 197, 210, 213, 221, 279, 295, 299, 309, 349, 355, 370, 388, 413, 431, 466, 486, 729, 756, 782, 804, 910, 944, 953, 1014], "frequencies_at_zone_boundary_cm-1": {"q = (1, 0, 1/2)": [-29, 37, 42, 47, 60, 63, 92, 102, 145, 151, 171, 186, 202, 215, 217, 255, 257, 261, 293, 335, 351, 371, 395, 416, 419, 440, 454, 498, 727, 762, 780, 906, 923, 946, 948, 1010], "q = (1, 0, 0)": [-28, 35, 39, 44, 54, 64, 101, 103, 141, 151, 172, 186, 202, 214, 217, 256, 261, 263, 293, 326, 353, 371, 391, 417, 420, 439, 461, 494, 727, 762, 780, 903, 926, 946, 948, 1011], "q = (0, 0, 1/2)": [25, 27, 31, 32, 38, 39, 55, 120, 121, 138, 146, 174, 198, 207, 215, 222, 277, 295, 301, 328, 349, 355, 370, 388, 412, 432, 486, 496, 729, 756, 782, 804, 935, 954, 992, 1014], "q = (1/2, 1/2, 0)": [31, 40, 42, 44, 62, 103, 103, 139, 139, 152, 178, 180, 188, 218, 233, 258, 273, 275, 284, 320, 345, 350, 367, 407, 439, 448, 468, 470, 746, 766, 804, 905, 910, 946, 948, 1011], "q = (1/2, 1/2, 1/2)": [35, 43, 44, 46, 61, 102, 103, 139, 139, 150, 173, 179, 189, 217, 238, 257, 271, 277, 285, 321, 345, 349, 367, 407, 441, 448, 468, 470, 746, 766, 804, 903, 910, 945, 950, 1010]}, "dispersion_cm-1": {"(ζ, 0, 0)": {"ζ = 0": [0, 0, 0, 40, 41, 42, 57, 119, 121, 136, 141, 177, 210, 213, 221, 252, 279, 295, 300, 310, 355, 370, 388, 407, 413, 431, 467, 486, 729, 782, 804, 893, 923, 952, 953, 1014], "ζ = 1/2*": [-39, 29, 35, 37, 46, 50, 68, 114, 137, 149, 158, 188, 199, 221, 226, 239, 257, 280, 294, 316, 369, 372, 382, 413, 413, 438, 466, 492, 728, 778, 781, 899, 924, 946, 953, 1020], "ζ = 7/12*": [-40, 30, 37, 42, 48, 52, 74, 111, 142, 150, 162, 192, 196, 221, 221, 245, 254, 276, 294, 317, 369, 375, 378, 414, 415, 439, 465, 493, 728, 773, 781, 900, 925, 946, 952, 1018], "ζ = 1": [-28, 35, 39, 44, 54, 64, 101, 103, 141, 151, 172, 186, 202, 214, 217, 256, 261, 263, 293, 326, 353, 371, 391, 417, 420, 439, 461, 494, 727, 762, 780, 903, 926, 946, 948, 1011]}, "(0, ζ, 0)": {"ζ = 0": [0, 0, 0, 39, 41, 43, 57, 119, 121, 140, 140, 177, 197, 210, 213, 264, 279, 299, 309, 349, 355, 365, 370, 388, 413, 431, 466, 486, 756, 782, 804, 898, 910, 944, 953, 1014], "ζ = 1/2*": [21, 37, 40, 45, 93, 106, 113, 131, 138, 153, 170, 181, 188, 220, 231, 260, 269, 281, 295, 327, 333, 349, 357, 418, 433, 444, 460, 480, 761, 773, 780, 905, 918, 943, 952, 1005], "ζ = 1": [-28, 35, 39, 44, 54, 64, 101, 103, 141, 151, 172, 186, 202, 214, 217, 256, 261, 263, 293, 326, 353, 371, 391, 417, 420, 439, 461, 494, 727, 762, 780, 903, 926, 946, 948, 1011]}, "(0, 0, ζ)": {"ζ = 0": [0, 0, 0, 39, 41, 42, 70, 119, 121, 136, 141, 177, 197, 210, 213, 221, 279, 295, 300, 328, 349, 355, 370, 388, 413, 431, 486, 496, 729, 756, 782, 804, 935, 953, 992, 1014], "ζ = 1/4*": [15, 16, 23, 37, 38, 40, 64, 119, 121, 137, 143, 176, 198, 208, 214, 221, 278, 295, 300, 328, 349, 355, 370, 388, 413, 431, 486, 496, 729, 756, 782, 804, 935, 954, 992, 1014], "ζ = 1/2": [25, 27, 31, 32, 38, 39, 55, 120, 121, 138, 146, 174, 198, 207, 215, 222, 277, 295, 301, 328, 349, 355, 370, 388, 412, 432, 486, 496, 729, 756, 782, 804, 935, 954, 992, 1014]}}, "density_of_states": {"bin_width_cm-1": 100, "percent_of_modes": [17, 18, 17, 12, 13, 0, 0, 8, 2, 10, 3], "percent_imaginary": 0.4}, "mean_frequency_cm-1": null, "zero_point_energy_meV_per_atom": null, "vibrational_entropy_J_per_K_mol_atoms": null, "isochoric_heat_capacity_J_per_K_mol_atoms": null}, "structure": {"cell": {"a": 8.839, "b": 5.47, "c": 9.18, "beta": 94.47}, "sites": [["Fr", "2a", 0, 0, 0], ["Ta", "2c", 0, 0, 0.5], ["As", "4i", 0.3643, 0, 0.6882], ["O", "4i", 0.217, 0, 0.5569], ["O", "4i", 0.3188, 0, 0.8564], ["O", "8j", 0.0281, 0.2529, 0.3505]], "relaxed_in": "r²SCAN", "starting_structure": "a guess, made by putting other elements into another crystal's structure, with its cell estimated from like compounds, by learned potentials and a fit to DFT's volumes"}, "ground_state": {"method": "r²SCAN", "program": "our DFT code", "energy_above_hull_meV_per_atom": 0, "magnetic_order": "none"}, "notes_on_the_results": {"notes": ["There are imaginary modes at 2 of the 6 wavevectors that were calculated. The lowest calculated mode is 29i cm⁻¹ at q = (1, 0, 1/2). It has 93% of its kinetic energy on O. O moves furthest. So the crystal would distort at 0 K, unless zero-point motion prevents it. Heat can make such a structure stable, which harmonic phonons can't show. The interpolation between the waves goes down to 40i cm⁻¹, which may be its own error.", "The optical frequencies at Γ are without the shift of the longitudinal modes, which takes none above the highest.", "The sums over the modes don't count as values, since they need every mode to be real. With every imaginary mode, which is 0.4% of all, taken as a real one of the same size, the sums over the zone give a mean frequency of 376 cm⁻¹, a zero-point energy of 69.9 meV per atom, and at 298 K an entropy of 24.4 and a heat capacity of 18.5 J/(K·mol of atoms). The lowest gap in the spectrum runs from 498 to 727 cm⁻¹.", "The dispersion's lines are in the reciprocal axes of the conventional cell, and run from Γ up to the wave that doubles the primitive cell. A point with * is interpolated, which is least sure for the lowest branches, and can make a real mode imaginary. At ζ = 0 the longitudinal modes have their shift for that direction. A mode with * that lies below the lowest calculated one may be the interpolation's own error. Here the interpolation may well make the lowest modes too soft."]}, "run_times": {"this_property": ["Our DFT code, r²SCAN single point, 27 runs (12 atoms, 64 k-points): 34 to 76 s each on 4 vCPUs (Intel Xeon), summing to 30 min.", "Our DFT code, r²SCAN single point, 74 runs (24 atoms, 32 k-points): 15 to 74 s each on 16 vCPUs, summing to 50 min.", "Our DFT code, r²SCAN DFPT permittivity and Born charges with their ground state (12 atoms, 50 k-points, 72-point k-mesh for the field's response in a reduced basis, 256-point k-mesh for the sum of the electric susceptibility): 2.9 min on 16 vCPUs (Intel Xeon).", "phonopy, phonon spectrum and thermal properties from given force constants (12 atoms): 4 s on 4 vCPUs (AMD EPYC).", "phonopy, phonon density of states from given force constants (12 atoms): 3 s on 4 vCPUs (AMD EPYC).", "phonopy, phonon dispersion from given force constants (12 atoms): 2 s on 4 vCPUs (AMD EPYC).", "Together these used 16 vCPU-hours."]}}